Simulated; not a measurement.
{"formula": "V13Mo3", "space_group": "Amm2", "property": "Bader charges", "method": {"name": "r²SCAN, with Bader's analysis of the density", "program": "our DFT code", "known_error": "In our tests on over 100 crystals, our DFT code's and VASP's mean charges of an element differed by 0.01 e in the median, and by about 0.3 e at most, in perchlorates, where our DFT code's match a calculation with all the electrons."}, "notes": ["Sites are numbered by element in the order of the structure's list, and are given only where an element's atoms differ by 0.05 e or more.", "A Bader charge is not an oxidation state: in a salt it's usually smaller, and in an alloy it also counts how the atoms share the space.", "Our own script averages the atoms' charges, and gives any maximum of the density on a bond between two like atoms of a non-metal or metalloid to those atoms.", "Electrons between the atoms, as in an electride, count as an atom's unless the density has a maximum there."], "caution": "The crystal's structure or ground state is in some doubt; see the notes after the results.", "values": {"mean_charges_e": {"V": 0.24, "Mo": -1.04}, "charges_of_unlike_sites_e": {"V1": 0.11, "V2": 0.1, "V3": 0.21, "V4": 0.19, "V5": 0.2, "V6": 0.37, "V7": 0.29, "Mo1": -1.0, "Mo2": -1.06}, "mean_basin_volumes_Å3": {"V": 12.5, "Mo": 19.1}}, "structure": {"cell": {"a": 8.579, "b": 6.048, "c": 8.486}, "sites": [["V", "2a", 0, 0, 0.0014], ["V", "2a", 0, 0, 0.4871], ["V", "2b", 0.5, 0, 0], ["V", "4c", 0.2465, 0, 0.2401], ["V", "4d", 0, 0.2513, 0.2442], ["V", "4e", 0.5, 0.2518, 0.2424], ["V", "8f", 0.2494, 0.2511, 0.994], ["Mo", "2b", 0.5, 0, 0.4889], ["Mo", "4c", 0.2469, 0, 0.7459]], "relaxed_in": "r²SCAN", "starting_structure": "a guess, made by putting other elements into another crystal's structure, and relaxing or resizing it with learned potentials"}, "ground_state": {"method": "r²SCAN", "program": "our DFT code", "energy_above_hull_meV_per_atom": 9, "magnetic_order": "antiferromagnetic"}, "notes_on_the_results": {"notes": ["The remaining notes are on the crystal's structure and ground state.", "An estimate puts this formula's other structure higher. It rests on a stored DFT result in our DFT code's r²SCAN+rVV10, shifted by a fit to the scale of our DFT code's r²SCAN. Only the shift depends on a structure that a learned potential relaxed.", "DFT often gives a metal weak moments that the real one lacks, so this one's may not be real."]}, "run_times": {"this_property": ["Our DFT code, r²SCAN single point with Bader charges (32 atoms, 192 k-points, spin-polarised): 9.6 min on 16 vCPUs (Intel Xeon)."]}}